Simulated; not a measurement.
{"property": "how strain changes a point defect's energies", "host": "rutile SnO2", "formula": "SnO2", "defect": "N on a site of O paired with an interstitial H", "symbol": "N_O–H_i", "method": "Plane-wave PAW DFT, in a supercell of 120 sites with one k-point away from Γ, Gaussian smearing of 0.01 eV and no symmetry, at 0 K and without vibrations, dispersion or spin–orbit coupling. Each charge starts from its own lowest site, structure and spin, which a search of many sites, rebonded shapes and random moves had found in r²SCAN and HSE06, without strain and with an older build. HSE06 relaxed the atoms to 0.005 eV/Å without strain, and to 0.01 at each strain of the series. DD-r²SCAN and r²SCAN each moved the atoms again, without strain. Each method has its own lattice and elastic constants, and its cutoff's middle is 510 eV in HSE06, 570 eV in DD-r²SCAN and 570 eV in r²SCAN. DD-r²SCAN is a dielectric-dependent global hybrid on r²SCAN, whose 24.3% of exact exchange is the inverse of r²SCAN's optical permittivity. G₀W₀ gives only the slope of the host's gap, on r²SCAN's orbitals and lattice and among 4×4×4 k-points, and warned that its gap or screening isn't converged. Each relaxed cell was searched for lower electronic states. A strained one starts from the unstrained structure and magnetic order, so another form may come lower under strain. Dipoles come from the stress less the perfect supercell's, averaged over the defect's own symmetry.", "known_error": "Against measurements, and as a share of their mean size, HSE06 missed the volumes of 12 dopants in Si, Ge, GaAs and diamond by 20% on average, the pressure shifts of 16 levels in Si, Ge, GaAs and InP by 19%, and the traceless dipoles of 6 defects in Si and diamond by 26%, with every clear sign right. Most of those levels' shifts are largely the band's own. No other host was checked, and so no oxide or nitride.", "definitions": "Strain and stress are positive in tension. The conventional cell's a lies along x and its b in the plane of x and y, and tensors are listed as xx, yy, zz, yz, xz and xy. The elastic dipole is minus the formation energy's slope in the strain, with the atoms' chemical potentials fixed. The relaxation volume is that energy's slope in the pressure, where 1 Å³ is 6.24 meV/GPa. It's the crystal's change of volume at a fixed number of sites. An atom's listed neighbours are only its nearest, and may leave out bonds that are over about a tenth longer. Under biaxial strain the crystal is a film on the named plane with a free face, and under uniaxial stress a bar along the named direction with free sides, both by linear elasticity. Slopes are for the printed orientation under each equivalent plane or direction. The series takes at each sign the one that lowers the energy most, as if the defect could turn. The values hold only for the printed form and its copies under the host's symmetry. Any form on an unlike site or along an unlike bond wasn't strained, though it can lie close in energy and have slopes of the other sign.", "notes": ["By the search it can also take the charge +1, +2 and +5, at which it wasn't strained."], "host_crystal": {"space_group": "P4_2/mnm", "a_b_c_Å": {"HSE06": [4.755, 4.755, 3.188], "DD-r²SCAN": [4.721, 4.721, 3.172], "r²SCAN": [4.76, 4.76, 3.201]}, "volume_per_atom_Å3": {"HSE06": 12.01, "DD-r²SCAN": 11.78, "r²SCAN": 12.08}, "bulk_modulus_GPa": {"HSE06": 206, "DD-r²SCAN": 227, "r²SCAN": 203}, "elastic_constants_in_HSE06_GPa": {"C11": 259, "C12": 173, "C13": 155, "C33": 454, "C44": 101, "C66": 206}, "band_gap_eV": {"HSE06": 2.94, "DD-r²SCAN": 4.32, "r²SCAN": 1.78}, "gap_under_pressure_meV_per_GPa": {"HSE06": 55.0, "DD-r²SCAN": 53.7, "r²SCAN": 53.5, "G₀W₀": 69.0}}, "states": [{"charge": 0, "net_spin_μB": 0, "structure_in_HSE06": {"point_group_within_0.1_Å": "m", "in_words": "One H lies between the sites, with 1 N at 1.02 Å. One N has 1 H at 1.02 Å and 3 Sn at 2.10 to 2.11 Å, and lies 0.21 Å from a site of O, which in the perfect crystal has 3 neighbours at a mean 2.06 Å.", "nearest_atoms_Å": ["H -0.33 0.39 0.00", "N 0.33 -0.39 0.00", "Sn 1.98 0.91 0.00", "Sn -0.48 -1.49 -1.60", "Sn -0.48 -1.49 1.60"]}, "Bader_charges_and_volumes_in_HSE06": "H +0.39 e and 2.3 Å³; N -1.46 e and 12.7 Å³; the perfect host's O -1.32 e and 13.1 Å³; the perfect host's Sn +2.64 e and 9.8 Å³", "elastic_dipole_eV": {"HSE06": [6.3, 3.1, 4.1, 0.0, 0.0, 0.9], "DD-r²SCAN": [6.9, 3.5, 4.4, 0.0, 0.0, 1.0], "r²SCAN": [6.5, 3.2, 4.1, 0.0, 0.0, 1.0]}, "relaxation_volume_Å3": {"HSE06": 3.6, "DD-r²SCAN": 3.6, "r²SCAN": 3.7}, "slopes_of_the_formation_energy": {"meV_per_%_of_biaxial_strain": {"(0 0 1)": {"HSE06": -67, "DD-r²SCAN": -74, "r²SCAN": -68}}, "meV_per_%_of_strain_under_uniaxial_stress": {"[1 0 0]": {"HSE06": -39, "DD-r²SCAN": -42, "r²SCAN": -40}, "[0 1 0]": {"HSE06": 11, "DD-r²SCAN": 12, "r²SCAN": 13}}}}], "agreement_of_the_methods": "Each of the defect's volumes and slopes has 3 methods. Of the 4 that aren't close to zero, they agree on every sign, and their range is a median 8% of the largest size.", "series_in_HSE06": {"hydrostatic_pressure": {"volume_change_%": [-1.5, 0.0, 1.5], "pressure_GPa": [3.22, 0.0, -2.96], "band_gap_eV": [3.117, 2.944, 2.778], "charge_0": {"change_in_formation_energy_meV": [71, 0, -68], "mean_distance_from_H_to_its_1_nearest_N_Å": [1.02, 1.02, 1.021], "mean_distance_from_N_to_its_1_nearest_H_Å": [1.02, 1.02, 1.021]}}, "biaxial_strain_on_(0 0 1)": {"strain_%": [-2.0, -1.0, 0.0, 1.0, 2.0], "stress_GPa": [-6.99, -3.38, 0.0, 3.14, 6.02], "volume_change_per_unit_strain": 1.32, "band_gap_eV": [3.184, 3.058, 2.944, 2.844, 2.76], "charge_0": {"change_in_formation_energy_meV": [143, 69, 0, -64, -122], "mean_distance_from_H_to_its_1_nearest_N_Å": [1.02, 1.02, 1.02, 1.021, 1.021], "mean_distance_from_N_to_its_1_nearest_H_Å": [1.02, 1.02, 1.02, 1.021, 1.021]}}, "uniaxial_stress_along_[1 0 0]_unless_another_is_named": {"strain_%": [-1.0, 0.0, 1.0], "stress_GPa": [-1.34, 0.0, 1.36], "volume_change_per_unit_strain": 0.27, "band_gap_eV": [2.968, 2.944, 2.923], "charge_0": {"direction": ["[0 1 0]", null, "[1 0 0]"], "change_in_formation_energy_meV": [-11, 0, -38], "mean_distance_from_H_to_its_1_nearest_N_Å": [1.021, 1.02, 1.021], "mean_distance_from_N_to_its_1_nearest_H_Å": [1.021, 1.02, 1.021]}}}, "run_times": ["HSE06 relaxation and search for lower states of the perfect supercell, in the DFT code (120 atoms): 27 s on one H200.", "HSE06 relaxation and search for lower states, in the DFT code (121 atoms): 35 s on one H200.", "HSE06 relaxations and searches for lower states under strain of the perfect supercell, in the DFT code, 3 runs (120 atoms): 38 to 43 s each on one H200.", "HSE06 relaxations and searches for lower states under strain of the perfect supercell, in the DFT code (120 atoms): 67 s on one H100.", "HSE06 relaxations and searches for lower states under strain, in the DFT code (121 atoms): 180 s on one H200.", "DD-r²SCAN relaxation and search for lower states of the perfect supercell, in the DFT code (120 atoms): 31 s on one H200.", "DD-r²SCAN relaxation and search for lower states, in the DFT code (121 atoms): 30 s on one H200.", "r²SCAN relaxation and search for lower states of the perfect supercell, in the DFT code (120 atoms): 69 s on 8 vCPUs (AMD EPYC).", "r²SCAN relaxation and search for lower states, in the DFT code (121 atoms): 96 s on 8 vCPUs (AMD EPYC)."]}